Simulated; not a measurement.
{"formula": "Y2PdAg", "space_group": "P2_1/m", "property": "plasma frequency and Fermi velocity", "method": {"name": "r²SCAN", "program": "The DFT code and BoltzTraP2 26.3.1", "known_error": "In our tests on 28 metals, its plasma frequencies missed the measured ones by 13% in the median and were mostly too high, most of all in the magnets Fe and FeSn, at 1.7 and 2.6 times the measured."}, "notes": ["BoltzTraP2 interpolated the bands from 2153 irreducible k-points. The sums over the Fermi surface are at 300 K, without spin–orbit coupling. The plasma frequency is Drude's, unscreened. All electrons are taken to have one mean free path λ, which isn't calculated. Correlations that make electrons heavier are left out."], "structure": {"cell": {"a": 5.667, "b": 4.669, "c": 7.543, "beta": 109.84}, "sites": [["Y", "2e", 0.2326, 0.25, 0.4285], ["Y", "2e", 0.2146, 0.25, 0.9331], ["Pd", "2e", 0.66, 0.25, 0.7923], ["Ag", "2e", 0.6701, 0.25, 0.2888]], "relaxed_in": "r²SCAN", "starting_structure": "a guess, made by putting other elements into a known structure and scaling its cell"}, "values": {"plasma_frequency_eV": 3.66, "rms_fermi_velocity_1e5_m_per_s": 4.75, "resistivity_times_mean_free_path_1e-16_ohm_m2": 18.6, "lowest_plasma_frequency_eV": 3.03, "highest_plasma_frequency_eV": 4.07, "resistivity_times_mean_free_path_along_best_axis_1e-16_ohm_m2": 15.4, "resistivity_times_mean_free_path_along_worst_axis_1e-16_ohm_m2": 27.3}, "ground_state": {"method": "r²SCAN", "program": "dft", "energy_above_hull_meV_per_atom": 7, "magnetic_order": "none"}, "notes_on_the_results": {"notes": ["The plasma frequency is 4.07 eV along b, 3.81 along c and 3.03 normal to the bc plane, with a root mean square of 3.66. On their own k-mesh, these sums have 0.53 states per eV and atom at the Fermi level.", "The resistivity times λ is 15.4 × 10⁻¹⁶ Ω m² along b, 16.8 along c and 27.3 normal to the bc plane, with a harmonic mean of 18.6."]}, "run_times": {"this_property": ["r²SCAN single point with band energies, 8 runs (8 atoms, 240 k-points): from 6 s (bands at 117 k-points) to 41 s (bands at 1,077 k-points) on 16 vCPUs, summing to 3.3 min.", "BoltzTraP2, band interpolation and Boltzmann transport, 4 runs (8 atoms, 6 bands): from 4 s (117 irreducible k-points) to 26 s (2,153 irreducible k-points) on 4 vCPUs (AMD EPYC), summing to 39 s.", "Together these used 56 vCPU-minutes."]}}